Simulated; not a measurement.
{"material": "amorphous Al₅₆Mg₂₅Si₁₁Ti₈ oxide", "family": "silicate, aluminate and oxynitride glasses", "design": {"Al": 56, "Mg": 25, "Sr": 0, "La": 0, "Y": 0, "Sc": 0, "Ta": 0, "Ti": 8, "nitrogen": 0}, "nominal_atomic_percent": {"Al": 22.67, "Mg": 10.12, "Si": 4.45, "Ti": 3.24, "O": 59.51}, "method": "One small cell of this glass, which a learned potential quenched from the melt. r²SCAN in the DFT code relaxed the atoms without spin, in a cell whose volume the potential had set, and HSE06 was run on the result. A gap lies between a cell's highest filled and lowest empty levels at Γ, so tail and defect states count. The formation energy is from the elements' crystals and O₂ and N₂ molecules, with no correction. The quench is many orders of magnitude faster than any real melt's, and the glass has no hydrogen or pores, so a deposited film may be denser or lighter. This composition may crystallise or unmix when it is really melted.", "check_against_measurements": "None of these values has been checked against measurements.", "atoms_in_the_cell": {"Al": 18, "Mg": 8, "O": 47, "Si": 4, "Ti": 2}, "shows_crystalline_order": false, "formation_energy_ev_per_atom": -3.039, "r2scan_gap_ev": 2.983, "hse06_gap_ev": 4.361, "relaxation": {"converged": true, "steps": 5, "energy_change_ev": -0.058, "largest_force_left_ev_per_angstrom": 0.045}, "structure_from_the_learned_potential": {"cubic_cell_side_angstrom": 9.833, "positions_angstrom": {"Al": [[4.602, 7.027, 6.455], [7.241, 3.293, 3.705], [9.473, 7.808, 0.072], [0.296, 3.077, 2.898], [2.659, 6.527, 8.442], [4.336, 5.112, 0.729], [2.94, 3.527, 8.683], [1.264, 5.026, 6.192], [5.813, 9.328, 8.528], [8.828, 9.76, 7.522], [9.478, 7.927, 2.861], [2.708, 5.197, 3.218], [2.574, 8.399, 2.536], [8.588, 3.175, 0.826], [6.181, 3.358, 8.667], [6.511, 4.799, 6.285], [3.824, 3.837, 5.788], [9.486, 2.517, 5.748]], "Mg": [[0.546, 0.488, 0.669], [7.115, 9.628, 1.56], [1.562, 8.259, 5.659], [6.617, 1.386, 6.112], [8.717, 5.226, 8.085], [1.816, 1.276, 7.427], [6.494, 6.45, 3.316], [3.456, 0.885, 4.952]], "O": [[3.75, 9.265, 3.505], [9.51, 4.422, 9.779], [5.632, 7.779, 7.669], [2.308, 1.819, 9.345], [3.128, 2.786, 7.01], [7.292, 2.551, 9.74], [7.927, 2.259, 4.948], [6.739, 5.015, 8.317], [9.679, 4.072, 6.576], [4.525, 0.433, 9.298], [8.991, 8.566, 6.23], [6.559, 4.709, 4.448], [5.986, 5.872, 1.199], [4.194, 6.421, 9.322], [1.207, 6.906, 9.39], [1.149, 8.401, 3.59], [6.326, 8.664, 2.988], [7.11, 0.32, 7.679], [9.705, 1.36, 7.028], [7.792, 6.088, 6.366], [5.385, 0.238, 5.205], [3.755, 1.785, 1.768], [8.217, 6.901, 9.094], [6.136, 3.091, 6.881], [2.924, 6.683, 2.335], [8.467, 3.754, 2.549], [2.937, 7.338, 6.894], [2.555, 4.846, 4.949], [4.05, 2.684, 4.376], [5.15, 7.388, 4.81], [6.426, 8.546, 0.145], [9.721, 9.311, 8.96], [0.775, 2.485, 4.416], [1.234, 4.524, 2.545], [4.122, 4.323, 2.442], [2.393, 9.532, 1.095], [4.612, 3.646, 9.405], [0.491, 6.531, 5.728], [6.086, 2.38, 2.745], [0.043, 2.109, 1.447], [2.151, 4.957, 7.727], [9.011, 9.075, 1.583], [2.553, 4.615, 0.319], [2.297, 0.069, 6.123], [9.689, 6.722, 1.609], [4.784, 5.25, 6.346], [8.362, 7.195, 4.018]], "Si": [[5.228, 8.882, 4.125], [3.352, 0.908, 0.447], [8.777, 7.09, 5.605], [4.535, 2.757, 2.795]], "Ti": [[6.333, 6.731, 9.382], [0.947, 5.399, 0.82]]}}, "structure_relaxed_by_dft": {"cubic_cell_side_angstrom": 9.833, "positions_angstrom": {"Al": [[4.589, 7.027, 6.457], [7.238, 3.319, 3.715], [9.478, 7.801, 0.066], [0.296, 3.084, 2.907], [2.663, 6.512, 8.434], [4.319, 5.118, 0.729], [2.949, 3.53, 8.682], [1.26, 5.016, 6.183], [5.816, 9.321, 8.521], [8.832, 9.762, 7.524], [9.504, 7.911, 2.857], [2.701, 5.205, 3.217], [2.596, 8.4, 2.538], [8.572, 3.171, 0.838], [6.177, 3.366, 8.668], [6.505, 4.808, 6.307], [3.827, 3.835, 5.794], [9.472, 2.52, 5.744]], "Mg": [[0.565, 0.493, 0.655], [7.127, 9.595, 1.562], [1.541, 8.271, 5.677], [6.616, 1.387, 6.102], [8.7, 5.245, 8.077], [1.814, 1.272, 7.418], [6.483, 6.465, 3.33], [3.464, 0.872, 4.957]], "O": [[3.77, 9.268, 3.503], [9.495, 4.402, 9.761], [5.622, 7.78, 7.67], [2.298, 1.814, 9.349], [3.14, 2.77, 7.016], [7.283, 2.558, 9.746], [7.916, 2.268, 4.943], [6.725, 5.022, 8.313], [9.666, 4.075, 6.577], [4.533, 0.446, 9.287], [9.015, 8.566, 6.231], [6.552, 4.727, 4.46], [5.969, 5.886, 1.2], [4.199, 6.402, 9.315], [1.206, 6.889, 9.387], [1.166, 8.409, 3.581], [6.337, 8.649, 2.994], [7.11, 0.325, 7.678], [9.692, 1.374, 7.036], [7.798, 6.089, 6.36], [5.388, 0.23, 5.209], [3.761, 1.78, 1.769], [8.213, 6.89, 9.113], [6.128, 3.087, 6.886], [2.959, 6.691, 2.348], [8.465, 3.765, 2.552], [2.926, 7.326, 6.893], [2.562, 4.845, 4.95], [4.049, 2.672, 4.379], [5.147, 7.392, 4.81], [6.421, 8.537, 0.14], [9.743, 9.302, 8.951], [0.771, 2.497, 4.427], [1.226, 4.539, 2.544], [4.106, 4.322, 2.441], [2.406, 9.526, 1.085], [4.61, 3.646, 9.411], [0.497, 6.528, 5.714], [6.088, 2.414, 2.737], [0.04, 2.109, 1.448], [2.147, 4.941, 7.725], [9.021, 9.064, 1.575], [2.541, 4.623, 0.318], [2.3, 0.069, 6.122], [9.716, 6.717, 1.598], [4.777, 5.252, 6.366], [8.376, 7.197, 4.018]], "Si": [[5.237, 8.879, 4.129], [3.354, 0.914, 0.438], [8.787, 7.092, 5.603], [4.531, 2.765, 2.802]], "Ti": [[6.32, 6.741, 9.382], [0.924, 5.371, 0.796]]}}, "run_times": ["a learned potential's quench at 7 K/ps in LAMMPS, 4 melts to a run, 4 runs (398 to 402 atoms): 4,124 to 4,198 s each on 4 vCPUs (AMD EPYC).", "a learned potential's quench of 6 small cells in LAMMPS (79 atoms): 219 s on 4 vCPUs (AMD EPYC).", "r²SCAN relaxation, 6 runs (79 atoms): 30 to 58 s each on 16 vCPUs (AMD EPYC, Intel Xeon).", "r²SCAN single point, 6 runs (79 atoms): 7 to 17 s each on 16 vCPUs (AMD EPYC, Intel Xeon).", "HSE06 single point, 6 runs (79 atoms): 14 to 39 s each on 16 vCPUs (AMD EPYC, Intel Xeon)."]}